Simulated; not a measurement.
{"formula": "Gd3Lu13O24", "space_group": "C2", "property": "magnetic ground state among collinear orders", "method": {"name": "r²SCAN", "program": "dft", "known_error": "On compounds whose moments are Gd's in our tests, it told rightly whether a magnet has a net moment or is an antiferromagnet in 74 of 88, and gave a net moment to 14 of the 68 antiferromagnets. Its competing phases and elements may have used one too. Put on one zero, their energies agreed within 0.13 meV per atom in nine of ten, but about one magnetic run in fifty ended in another state."}, "notes": ["The moments are spins alone, and a site's is that within a sphere whose radius is about 0.4 of its atom's shortest bond.", "A label such as Gd1 counts that element's sites, in the structure's order.", "The gap in r²SCAN is typically 20 to 30% too narrow, by our tests."], "caution": "Some of these results are doubtful; see the notes after them.", "structure": {"cell": {"a": 14.74, "b": 10.445, "c": 10.434, "beta": 134.88}, "sites": [["Gd", "2a", 0, 0, 0], ["Gd", "4c", 0.2174, 0.5307, 0.968], ["Lu", "2a", 0, 0.4956, 0], ["Lu", "2b", 0, 0.0642, 0.5], ["Lu", "2b", 0, 0.5657, 0.5], ["Lu", "4c", 0.003, 0.7795, 0.2525], ["Lu", "4c", 0.0039, 0.283, 0.2568], ["Lu", "4c", 0.2179, 0.0317, 0.4691], ["Lu", "4c", 0.2494, 0.28, 0.7814], ["Lu", "4c", 0.2488, 0.7824, 0.7141], ["O", "4c", 0.0965, 0.4103, 0.7015], ["O", "4c", 0.0963, 0.6514, 0.991], ["O", "4c", 0.0973, 0.9114, 0.4882], ["O", "4c", 0.1015, 0.1547, 0.2144], ["O", "4c", 0.1258, 0.1429, 0.7763], ["O", "4c", 0.1287, 0.9148, 0.9754], ["O", "4c", 0.13, 0.6391, 0.4775], ["O", "4c", 0.1305, 0.4244, 0.2828], ["O", "4c", 0.1367, 0.3726, 0.0188], ["O", "4c", 0.1375, 0.6877, 0.755], ["O", "4c", 0.1425, 0.182, 0.5237], ["O", "4c", 0.1466, 0.8782, 0.2696]], "relaxed_in": "r²SCAN", "starting_structure": "a guess, made by putting other elements into another crystal's structure, and relaxing or resizing it with learned potentials"}, "values": {"magnetic_order": "ferrimagnetic", "kind_of_order_is_decided_in_this_method": false, "net_moment_μB_per_formula_unit": 7.0, "magnetisation_T": 0.14, "site_moments_μB": {"Gd1": -6.84, "Gd2": 6.83}, "list_of_orders": [{"order": "spins opposed in all of the Gd1–Gd2 pairs at 3.95 Å, all of the Gd2–Gd2 pairs at 5.27 Å and none at 6.94 Å", "energy_meV_per_magnetic_atom": -0.4}, {"order": "spins opposed in all of the Gd1–Gd2 pairs at 3.95 Å, all of the Gd2–Gd2 pairs at 5.27 Å and all at 6.94 Å", "energy_meV_per_magnetic_atom": -0.4}, {"order": "the ground state's order (spins opposed in all of the Gd1–Gd2 pairs at 3.95 Å, none of the Gd2–Gd2 pairs at 5.27 Å and none at 6.94 Å)", "energy_meV_per_magnetic_atom": -0.4}, {"order": "parallel spins", "energy_meV_per_magnetic_atom": 0}]}, "ground_state": {"method": "r²SCAN", "program": "dft", "energy_above_hull_meV_per_atom": 6}, "notes_on_the_results": {"notes": ["By their coarse meshes of k-points, the list's energies can be several meV off.", "The lowest orders that were compared lie within 1 meV per magnetic atom of each other, so in this method the crystal would order only below about 10 K, if at all, unless other pairs of spins couple more strongly.", "The magnetic order is undecided, since the lowest states are too close to rank with confidence. One of them has opposed spins and no net moment, and the values are for another. Spins are opposed in all of the Gd1–Gd2 pairs at 3.95 Å and in none of the Gd2–Gd2 pairs at 5.27 Å.", "This is the lowest state found from nine collinear starts. The list's distances and energies, per Gd, are from rougher runs with fewer k-points, on the structure relaxed from parallel spins. With the full k-points, and relaxed only where that promised a gain, this state lies 0.4 meV per Gd below parallel spins. Relaxing this order promised next to no gain, so its structure is the one to which the parallel start relaxed. In the rougher runs, an opposed order at −0.4 meV per Gd has a gap in r²SCAN that is 0.07 eV wider than parallel spins'. The list leaves out further states, from −0.4 up."]}}